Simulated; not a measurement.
{"reaction": "Pt(acac)2 + CH3OH → PtH(CH3O)(acac)2", "what": "Oxidative addition in the gas: the metal inserts into the O–H bond of CH3OH.", "abbreviations": {"acac": "acetylacetonate, C5H7O2"}, "about": "One reaction of two uncharged molecules in the gas. The first is a precursor for atomic layer or chemical vapour deposition, a fragment of one or the product of its earlier exchanges, and the other a co-reactant, etchant, by-product or radical that it may meet. Such reactions run where doses overlap, and are only analogues of those on a surface. The reaction was listed by rule, so the same pair may react faster in another way, and its molecules may never have been made. Each is taken as a monomer, though some, such as BH3 and many of Al's, dimerise. Formulas show which atoms are joined, and no multiple bonds.", "method": {"program": "PySCF 2.15.1, in Gaussian basis sets with density fitting. Elements beyond Kr have scalar-relativistic core potentials, and lighter ones no relativity.", "search": "The learned potential OrbMol-v2 searched each molecule's shapes, conformers and spins. It sought the path from random guesses with the bonds half made, and by drawing the free molecules together, and followed each saddle down on both sides. Isomers of one complex are taken to interconvert freely.", "structures": "The lowest few forms of each molecule and the lowest path's saddles were relaxed in ωB97X-D3(BJ), in def2-TZVP with def2-SVP on C and H. So were that path's intermediates, and the reactants' complex and the deepest one where the potential binds them by over 34 kJ/mol, in one whole spin. That functional also gave the harmonic vibrations (by finite differences), the dipoles, the Mayer bond orders and the Hirshfeld charges, whose free atoms are spherical, spin-restricted Hartree–Fock ones.", "energies": "Single points on those structures in def2-TZVPD, with no counterpoise correction. ωB97M-V is the main method, and each molecule has the spin that is lowest in it. Open shells are unrestricted, and so is a singlet saddle, pair's complex or molecule with a partly filled d shell, where ωB97X-D3(BJ) finds that lower. Those states were tested for stability only in that functional, from which the others start. The d⁰ molecules of Cr, Ru and Os were tested too, unless a doubt says otherwise, but are taken as open shells only where all four functionals prefer that by 8 kJ/mol or more, since exact exchange favours it. Other singlet molecules are restricted and untested. r²SCAN has no exact exchange, and usually puts barriers too low. Spin–orbit coupling is left out, but for the levels of free O, OH and halogen atoms, which are from separate first-order PBE0 runs in our DFT code.", "thermal_terms": "Ideal gases at 1 bar, of rigid rotors with unscaled harmonic vibrations, each in one conformer. The entropy of modes under about 100 cm⁻¹ is damped by Grimme's formula. All the methods share these terms.", "rates": "Transition-state theory from the free reactants over each saddle, with Eckart's tunnelling. That is in series with their meeting, as hard spheres 5 Å across, and with the products' parting, by detailed balance with such a meeting (or for a single product, with its falling apart at kT/h). They're forward rates, in the limit of high pressure, with any complex in a steady state. An error of 10 kJ/mol changes one eightfold at 300 °C. The shared entropies' error can be tenfold too, and isn't in the spread."}, "known_errors": ["Against measurements on small molecules, ωB97M-V missed three of our five marks. Its reaction enthalpies are off by 7 kJ/mol on average (8%) in 27 cases with no transition metal, which passed, and by 20 (24%) in 14 with one, which missed. Its 16 rates of abstraction are off threefold on average, which passed. Its 12 other rates are off twentyfold, and their changes between like cases by 106%, which missed. The worst are its only two of transition metals: Ti(NMe2)4 with NH3 is ten million times too slow, for no known reason, and Fe(CO)4 with H2, which changes spin, 20,000 times too fast. Its 20 activation energies are off by 7 kJ/mol (42%), which missed. In that order CCSD(T), which lacks that Ti case, is off by 6%, 16%, elevenfold, eightfold and 21%. Four more cases have no calculated rate. Nearly all the rates are of silanes and germanes, and none is of Mo, W, Ru, Rh or Ir, nor of an exchange between centres, a silylation, an addition to an oxo or a transfer of O.", "In 47 random cases with a rate, most of them small, a separate search from other random starts gave one over ten times higher in 1 (2%), by 300,000 times, and over ten times lower in 2.", "DFT refines only the potential's lowest saddle for a stage, unless that fails. "], "molecules": {"Pt(acac)2": {"spin": "singlet", "charges_e": ["Pt +0.34"], "dipole_D": 0.0, "symmetry_number": 4}, "CH3OH": {"spin": "singlet", "reacting_bonds": ["O–H 0.96 Å, order 0.98"], "charges_e": ["O -0.26"], "dipole_D": 1.78, "symmetry_number": 1}, "PtH(CH3O)(acac)2": {"spin": "singlet", "reacting_bonds": ["Pt–O 1.95 Å, order 0.81", "Pt–H 1.53 Å, order 0.93"], "charges_e": ["Pt +0.62"], "dipole_D": 3.57, "symmetry_number": 1}}, "the_parted_bond_in_the_product": "O–H 2.54 Å, order 0.00", "reaction_enthalpy_at_298_K_kJ_mol": {"ωB97M-V": 99.5, "PW6B95-D3(BJ)": 104.8, "PBE0-D3(BJ)": 93.5, "r²SCAN-D4": 60.5, "range": "44.3 kJ/mol, 49% of their mean size", "signs": "agree"}, "of_which_zero_point_kJ_mol": 0.7, "reaction_entropy_at_298_K_J_mol_K": -159.1, "ωB97M-V_reaction_free_energy_at_1_bar_kJ_mol": {"100 °C": 159.5, "200 °C": 176.2, "300 °C": 192.9, "400 °C": 209.4}, "paths": [{"whole_spin": "singlet", "tries": 184, "path": "The lowest found. A lower one may exist.", "stages": [{"saddle_between": "the reactants' complex and the product, by descents on the potential, whose saddle is like this one", "imaginary_mode_cm-1": "1291i", "enthalpy_over_the_free_reactants_at_298_K_kJ_mol": {"ωB97M-V": 194.7, "PW6B95-D3(BJ)": 198.9, "PBE0-D3(BJ)": 189.3, "r²SCAN-D4": 161.1, "range": "37.8 kJ/mol, 20% of their mean size", "signs": "agree"}, "of_which_zero_point_kJ_mol": -8.3, "entropy_at_298_K_J_mol_K": -150.1, "parting": ["O–H 1.38 Å, order 0.34"], "forming": ["Pt–O 2.02 Å, order 0.62", "Pt–H 1.60 Å, order 0.64"], "charge_on_the_first_reactants_atoms_e": 0.08, "structure_Å": "Pt 0.00 0.00 0.00; C -1.16 -1.94 4.04; H -1.54 -2.97 4.03; H -0.40 -1.88 4.83; H -1.98 -1.24 4.28; C -0.54 -1.58 2.70; O -0.97 -0.56 2.12; C 0.49 -2.46 2.23; H 0.71 -3.30 2.89; C 1.26 -2.40 1.09; C 2.30 -3.47 0.85; H 3.29 -3.00 0.74; H 2.34 -4.21 1.66; H 2.08 -3.98 -0.10; O 1.26 -1.53 0.12; C -3.19 2.78 -0.36; H -3.10 3.21 0.65; H -4.25 2.66 -0.62; H -2.71 3.47 -1.06; C -2.45 1.46 -0.38; O -1.20 1.58 -0.14; C -3.15 0.28 -0.66; H -4.22 0.37 -0.84; C -2.61 -1.02 -0.74; C -3.50 -2.18 -1.07; H -3.47 -2.90 -0.24; H -3.11 -2.69 -1.96; H -4.54 -1.88 -1.24; O -1.39 -1.34 -0.55; C 2.72 0.89 0.69; H 2.62 0.41 1.68; H 3.18 0.16 0.00; H 3.39 1.76 0.78; O 1.47 1.37 0.22; H 1.04 0.77 -0.94"}], "lowest_complexes_found": [{"what": "the reactants' complex", "enthalpy_over_the_free_reactants_at_298_K_kJ_mol": {"ωB97M-V": -29.4, "PW6B95-D3(BJ)": -27.8, "PBE0-D3(BJ)": -28.1, "r²SCAN-D4": -29.3, "range": "1.6 kJ/mol, 6% of their mean size", "signs": "agree"}, "entropy_at_298_K_J_mol_K": -133.6, "parting": ["O–H 0.97 Å, order 0.95"], "forming": ["Pt–O 3.97 Å, order 0.00", "Pt–H 3.20 Å, order 0.00"], "charge_on_the_first_reactants_atoms_e": 0.07}]}], "rates": {"°C": [100, 200, 300, 400], "log10_rate_constant_cm3_per_molecule_and_s": {"ωB97M-V": [-41.0, -35.4, -31.6, -28.9], "PW6B95-D3(BJ)": [-41.6, -35.8, -32.0, -29.2], "PBE0-D3(BJ)": [-40.3, -34.8, -31.1, -28.5], "r²SCAN-D4": [-36.3, -31.7, -28.5, -26.3], "range": [5.3, 4.1, 3.5, 2.9]}, "ωB97M-V_log10_chance_per_collision": [-31.6, -26.0, -22.3, -19.7], "ωB97M-V_limited_at_300_°C_by": "a saddle", "ωB97M-V_tunnelling_factor_at_the_highest_saddle": [3.6, 2.1, 1.6, 1.4]}, "doubts": ["A single product has to lose its energy in collisions, so at a reactor's low pressure the rate can be far lower, or the product may fall apart in another way."], "run_times": ["search over shapes, conformers and spins, with the learned potential OrbMol-v2, 2 runs (29 to 35 atoms): 145 to 212 s each on 16 vCPUs (AMD EPYC).", "ωB97X-D3(BJ) relaxations and vibrations, and single points in four functionals, in PySCF (29 atoms): 3,255 s on 16 vCPUs (AMD EPYC).", "search over shapes, conformers and spins, with the learned potential OrbMol-v2 (6 atoms): 12 s on 4 vCPUs (AMD EPYC).", "ωB97X-D3(BJ) relaxations and vibrations, and single points in four functionals, in PySCF (6 atoms): 31 s on 4 vCPUs (AMD EPYC).", "ωB97X-D3(BJ) relaxations and vibrations, and single points in four functionals, in PySCF (35 atoms): 5,437 s on 32 vCPUs (AMD EPYC).", "search for a reaction's path, with the learned potential OrbMol-v2, 2 runs (35 atoms): 2,020 to 2,090 s each on 16 vCPUs (AMD EPYC).", "ωB97X-D3(BJ) saddle search and vibrations, and single points in four functionals, in PySCF (35 atoms): 5,747 s on 32 vCPUs (AMD EPYC).", "ωB97X-D3(BJ) relaxation of a complex, its vibrations, and single points in four functionals, in PySCF (35 atoms): 5,086 s on 32 vCPUs (AMD EPYC)."]}